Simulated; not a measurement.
{"formula": "Ag2SiTe3", "space_group": "Cc", "property": "surface energy and band edges", "of": {"face": "(1 1 0)", "terminations": ["half a plane of Ag, with Te at 0.54 Å beneath it as cut", "half a plane of Ag, with Te at 0.78 Å and Ag at 1.21 Å beneath it as cut"]}, "method": {"name": "r²SCAN+rVV10 on a slab", "program": "dft"}, "notes": ["The cut leaves half of one plane on each side, and a face that ends in a whole plane can have very different values.", "The cut breaks 8.9 Ag–Te (2.73 to 2.92 Å) bonds per nm², for the two new faces together.", "The slab's two sides differ, so its energy and stress are their means, and any pair of numbers is in the order of the terminations.", "The slab is bare and stoichiometric. A learned potential (PET-OMat) chose its cut.", "The values leave out spin–orbit coupling.", "The remaining notes are on the crystal's structure and ground state.", "r²SCAN+rVV10 puts Cu's and Ag's filled d levels too high, so such a compound's gap is typically 0.6 to 1.1 eV too narrow, and can close.", "With spin–orbit coupling a gap in r²SCAN+rVV10 is usually too narrow, so it needn't be nearer the real one than the gap without."], "caution": "Some of these results are doubtful; see the notes after them.", "values": {"mean_surface_energy_J_per_m2": null, "ionisation_energy_eV": null, "electron_affinity_eV": null}, "structure": {"cell": {"a": 7.431, "b": 13.48, "c": 7.399, "beta": 105.87}, "sites": [["Ag", "4a", 0, 0.0958, 0], ["Ag", "4a", 0.0325, 0.2654, 0.5385], ["Si", "4a", 0.0421, 0.42, 0.0421], ["Te", "4a", 0.3884, 0.4161, 0.1143], ["Te", "4a", 0.3988, 0.0695, 0.1777], ["Te", "4a", 0.4135, 0.2321, 0.6507]], "relaxed_in": "r²SCAN+rVV10", "starting_structure": "a guess, made by putting other elements into another crystal's structure, and relaxing or resizing it with learned potentials", "slab": {"atoms": 72, "thickness_A": 18.9, "surface_cell": {"a": 7.7, "b": 14.8, "gamma": 82.4}}}, "ground_state": {"method": "r²SCAN+rVV10", "program": "dft", "energy_above_hull_meV_per_atom": 21, "magnetic_order": "none"}, "notes_on_the_results": {"notes": ["As cut, the slab has an electric field inside, from a polar cut or from charge that passes between its sides, and it wasn't relaxed. Another termination of this face needn't have one. Such a field tilts a slab's levels, and makes its energy depend on its thickness. So its figures are unreliable, and none is given as a value.", "The remaining notes are on the crystal's structure and ground state.", "Another structure of this formula, one built by analogy with a form of Ag₂SiS₃, in space group P2_1/c, lies 6 meV per atom below the crystal."], "on_the_method": {"known_error": "None applies, since it gives no value."}}, "run_times": {"this_property": ["The learned potential PET-OMat, first guess at the structure, which DFT may not use (12 atoms): 12 s on 4 vCPUs (Intel Xeon).", "The learned potential PET-OMat, screening and relaxations of candidate slabs, 5 runs (at most 128 atoms): from 61 s (1 face) to 8.2 min (14 faces) on 16 vCPUs, summing to 15 min.", "r²SCAN+rVV10 single point, 31 runs: from 14 s (24 atoms, 6 k-points, cell with vacuum) to 5.6 min (60 atoms, 48 k-points, cell with vacuum) on 16 vCPUs (AMD EPYC), summing to 51 min.", "r²SCAN+rVV10 single point, 3 runs (12 atoms): from 28 s to 40 s (both of those: 80 k-points) on 4 vCPUs (AMD EPYC), summing to 1.8 min.", "r²SCAN+rVV10 relaxation in a fixed cell, 8 runs (cell with vacuum): from 54 s (24 atoms, 9 k-points, 9 steps) to 4.3 min (60 atoms, 20 k-points, 6 steps) on 16 vCPUs (AMD EPYC), summing to 15 min.", "r²SCAN+rVV10 single point with band energies, 3 runs (cell with vacuum): from 77 s (36 atoms, 16 k-points, bands at 20 k-points) to 4.7 min (60 atoms, 48 k-points, bands at 17 k-points) on 16 vCPUs (AMD EPYC), summing to 7.3 min.", "r²SCAN+rVV10 single point with band energies, 2 runs (12 atoms, bands at 1 k-point): 19 s (45 k-points) and 24 s (4×4×4 k-mesh) on 4 vCPUs (AMD EPYC).", "HSE06 single point with band energies (12 atoms, 45 k-points, bands at 4 k-points): 71 s on 16 vCPUs (AMD EPYC).", "HSE06 single point, 2 runs: 3.1 min (12 atoms, 45 k-points) and 12 min (24 atoms, 6 k-points, cell with vacuum) on 16 vCPUs (AMD EPYC).", "Together these used 28 vCPU-hours.", "These runs were for 10 cuts of its faces together."]}}